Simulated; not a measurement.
{"material": "Fd-3m La₂Hf₂O₇(110) on F-43m AlP(110)", "family": "junctions of semiconductors and insulators", "design": {"substrate": "AlP", "film": "La2Hf2O7", "fit": 1}, "method": "One abrupt interface between two stoichiometric slabs in vacuum, at 0 K, with the film strained to the substrate. Indices are on the axes of each space group's standard setting. Each crystal was relaxed beforehand in r²SCAN+rVV10 in VASP. The learned potential PET-MAD ranked its faces and endings, and with D3 chose the arrangement, and but for magnetic metals and some other magnets set the film's thinning and inner displacements and each slab's far face, which DFT holds as they are. r²SCAN+rVV10 in our DFT code (PAW, 480 eV, dipole correction) relaxed up to 6 Å on each side of the interface, and the same atoms of each slab alone, for up to three pairs of endings. The values are those of the pair with the highest work of separation less the cost of its two cuts, which is the potential's less what the bare slabs gain in DFT. Band edges are those of the unstrained bulk crystals in HSE06, plus any spin–orbit shift from r²SCAN in VASP, lined up by the atoms' potentials in each slab's middle, and followed to the interface along any field there.", "check_against_measurements": {"summary": "The valence offsets were compared with published measurements on 103 pairs, whatever face was measured, and the conduction offsets on 40, many of them derived from measured gaps. They were 0.91 and 0.93 eV off (root mean square). Half of the valence offsets were within 0.38 eV, but 19 missed by over 1 eV, and the worst by 3.9 eV. Sorted afterwards, those with a face that is said to be made neutral by a partly filled plane, or with a warning of a field, did no better than predicting no change, and those with a gap of over 6 eV were about 1.2 eV off. The work and the dipole are unchecked. About a fifth of the library was added after this comparison: most of its magnets, ordered alloys and semimetals, every crystal of over 24 atoms, and those with Pr, Nd or a noble gas.", "properties": {"valence offset": {"bar": "missed, with a mean error in a change of 0.92 eV, against a bar of 0.35 and 1.76 for predicting no change", "least_change_taken_as_resolved": "0.95 eV"}, "conduction offset": {"bar": "missed, with a mean error in a change of 0.70 eV, against a bar of 0.35 and 1.42 for predicting no change", "least_change_taken_as_resolved": "0.95 eV"}}}, "known_limit": "Our DFT code often warns that a k-mesh, which is shifted off Γ, lacks the crystal's symmetry. For 107 bulk crystals with that warning, the HSE06 gaps were within 0.1 eV of VASP's. Its effect on the slabs is untested.", "warnings": ["Nothing tests how far the two crystals would react in time, or whether this interface could be grown. Other faces, endings or oxygen contents can give very different values."], "caution": "Some of these results are doubtful; see the notes after them.", "substrate": {"formula": "AlP", "space_group": "F-43m", "lattice_lengths_A": [5.464, 5.464, 5.464], "face": "(110)", "cells_in_the_ending": 1, "outer_planes_before_relaxing": "AlP, AlP at 1.9 Å", "on_the_relaxed_bare_face": "each element's outermost atom lies at a depth of 0.0 Å for P and 0.6 Å for Al", "hse06_gap_eV": 2.27, "r2scan_rvv10_gap_without_spin_orbit_coupling_eV": 1.86, "spin_orbit_coupling_included": false, "bare_ionisation_energy_eV": 6.29, "bare_electron_affinity_eV": 4.02}, "film": {"formula": "La2Hf2O7", "space_group": "Fd-3m", "lattice_lengths_A": [10.736, 10.736, 10.736], "face": "(110)", "cells_in_the_ending": 1, "outer_planes_before_relaxing": "O₂, LaHf at 0.3 Å, O₂ at 0.7 Å, La₂Hf₂O₆ at 2.2 Å (the cut goes through a plane of O₄, and leaves it partly filled, with O₂)", "on_the_relaxed_bare_face": "each element's outermost atom lies at a depth of 0.0 Å for O, 0.2 Å for La and 0.3 Å for Hf", "note": "The lattice lengths are the unstrained crystal's, and the bare levels the strained film's.", "hse06_gap_eV": 5.9, "r2scan_rvv10_gap_without_spin_orbit_coupling_eV": 4.76, "spin_orbit_coupling_included": true, "bare_ionisation_energy_eV": 6.73, "bare_electron_affinity_eV": 0.82}, "fit": "1 cell of La₂Hf₂O₇(110) on 4 of AlP(110), with [1-10] along [1-10], in 84.4 Å² and 190 atoms; the film is strained by +1.8% and +1.8% in the plane and −1.1% along its normal", "values": {"valence_offset_eV": -2.21, "conduction_offset_eV": 1.43, "work_of_separation_J_per_m2": 1.18, "shortest_distance_across_A": 1.78, "interface_dipole_eV": -1.77, "alignment": "straddling (type I), with the lower conduction edge in AlP and the higher valence edge in AlP"}, "standard_errors": {}, "definitions": {"valence_offset_eV": "The film's valence edge less the substrate's.", "conduction_offset_eV": "The film's conduction edge less the substrate's.", "work_of_separation_J_per_m2": "The energy to part the interface into two relaxed slabs, with the film still strained.", "shortest_distance_across_A": "The shortest distance between an atom of the substrate and one of the film.", "interface_dipole_eV": "How far joining raises the film's levels against the substrate's, from where a common vacuum level puts them."}, "search": ["the learned potential PET-MAD, with D3's dispersion, relaxed 32 placings, and has a work of separation of 1.14 J/m² for this one", "AlP ends, before relaxing and in one cell of its face, in AlP, AlP at 1.9 Å", "La₂Hf₂O₇ ends, before relaxing and in one cell of its face, in O₂, LaHf at 0.3 Å, O₂ at 0.7 Å, La₂Hf₂O₆ at 2.2 Å (the cut goes through a plane of O₄, and leaves it partly filled, with O₂)"], "other_endings": [], "bonding": "shortest distance across 1.78 Å (O–Al, the film's atom first); contacts within 1.17 times their covalent radii and 0.7 Å of both atoms' shortest: O–Al 2.4 per nm² at 1.78 Å, Hf–P 1.2 per nm² at 2.92 Å, La–P 1.2 per nm² at 2.96 Å", "structure": {"cell_A": [[7.727, 0.0, 0.0], [0.0, 10.927, 0.0], [0.0, 0.0, 51.84]], "symbols": "Al P Al P Al P Al P Al P Al P Al P Al P Al P Al P Al P Al P Al P Al P Al P Al P Al P Al P Al P Al P Al P Al P Al P Al P Al P Al P Al P Al P Al P Al P Al P Al P Al P Al P Al P Al P Al P Al P Al P Al P O O La Hf O O La La Hf Hf O O O O O O O O O O La La Hf Hf O O O O La La Hf Hf O O O O O O O O O O La La Hf Hf O O O O La La Hf Hf O O O O O O O O O O La La Hf Hf O O O O La La Hf Hf O O O O O O O O O O La La Hf Hf O O O O La La Hf Hf O O O O O O O O La Hf O O", "substrate_atoms": 80, "positions_from_the_learned_potential_A": [[1.93, 2.33, 7.28], [7.72, 1.22, 6.67], [7.73, 0.0, 8.69], [1.93, 4.1, 8.78], [1.93, 2.72, 10.72], [0.0, 1.34, 10.68], [0.0, 0.0, 12.63], [1.93, 4.1, 12.63], [1.93, 2.73, 14.56], [0.0, 1.37, 14.56], [0.0, 0.0, 16.49], [1.93, 4.1, 16.49], [1.93, 2.73, 18.42], [0.0, 1.37, 18.42], [7.72, 10.92, 20.36], [1.93, 4.09, 20.35], [1.93, 2.64, 22.23], [0.01, 1.28, 22.35], [0.1, 10.69, 24.26], [1.93, 3.96, 24.21], [1.93, 7.79, 7.28], [7.72, 6.69, 6.67], [7.73, 5.47, 8.69], [1.93, 9.56, 8.78], [1.93, 8.18, 10.72], [0.0, 6.81, 10.68], [0.0, 5.46, 12.63], [1.93, 9.56, 12.63], [1.93, 8.2, 14.56], [0.0, 6.83, 14.56], [0.0, 5.46, 16.49], [1.93, 9.56, 16.49], [1.93, 8.2, 18.42], [0.0, 6.83, 18.42], [7.71, 5.45, 20.32], [1.93, 9.57, 20.35], [1.93, 8.25, 22.33], [7.71, 6.9, 22.2], [0.06, 5.15, 23.64], [1.93, 9.25, 24.39], [5.79, 2.33, 7.28], [3.86, 1.22, 6.67], [3.86, 0.0, 8.69], [5.79, 4.1, 8.78], [5.8, 2.72, 10.72], [3.86, 1.34, 10.68], [3.86, 0.0, 12.63], [5.8, 4.1, 12.63], [5.8, 2.73, 14.56], [3.86, 1.37, 14.56], [3.86, 0.0, 16.49], [5.8, 4.1, 16.49], [5.8, 2.73, 18.42], [3.86, 1.37, 18.42], [3.87, 10.92, 20.36], [5.79, 4.06, 20.37], [5.8, 2.64, 22.28], [3.86, 1.28, 22.35], [3.77, 10.68, 24.26], [5.8, 4.14, 24.17], [5.79, 7.79, 7.28], [3.86, 6.69, 6.67], [3.86, 5.47, 8.69], [5.79, 9.56, 8.78], [5.8, 8.18, 10.72], [3.86, 6.81, 10.68], [3.86, 5.46, 12.63], [5.8, 9.56, 12.63], [5.8, 8.2, 14.56], [3.86, 6.83, 14.56], [3.86, 5.46, 16.49], [5.8, 9.56, 16.49], [5.8, 8.2, 18.42], [3.86, 6.83, 18.42], [3.88, 5.45, 20.32], [5.79, 9.54, 20.39], [5.79, 8.3, 22.46], [3.87, 6.91, 22.2], [3.81, 5.15, 23.64], [5.8, 9.48, 24.49], [0.23, 0.51, 45.16], [3.63, 0.5, 45.17], [5.81, 1.94, 44.95], [1.94, 1.63, 44.85], [3.43, 3.15, 44.63], [0.43, 3.15, 44.63], [3.89, 9.98, 43.21], [7.7, 9.97, 43.22], [3.78, 4.33, 43.02], [0.09, 4.33, 43.02], [5.8, 0.62, 43.17], [1.93, 8.79, 43.07], [1.93, 5.2, 43.03], [5.8, 3.74, 43.27], [1.94, 0.93, 43.05], [5.8, 8.47, 43.14], [3.54, 3.09, 41.52], [4.26, 5.91, 41.77], [7.33, 5.91, 41.77], [0.33, 3.09, 41.52], [1.93, 7.24, 41.44], [5.79, 1.65, 41.16], [1.93, 1.69, 41.16], [5.8, 7.34, 41.4], [0.34, 0.44, 40.9], [7.37, 8.6, 40.89], [4.22, 8.6, 40.89], [3.53, 0.44, 40.89], [0.0, 4.51, 39.38], [3.87, 4.51, 39.38], [0.0, 9.98, 39.38], [3.87, 9.97, 39.38], [1.94, 5.86, 39.38], [5.8, 3.16, 39.38], [5.8, 10.84, 39.38], [1.93, 9.11, 39.38], [5.8, 6.36, 39.38], [1.93, 2.66, 39.38], [7.37, 8.6, 37.84], [0.36, 0.42, 37.84], [3.51, 0.42, 37.84], [4.22, 8.61, 37.84], [5.8, 1.78, 37.5], [1.93, 7.24, 37.5], [5.8, 7.24, 37.5], [1.93, 1.78, 37.5], [4.22, 5.88, 37.17], [3.51, 3.14, 37.16], [0.36, 3.14, 37.16], [7.37, 5.88, 37.16], [3.87, 9.98, 35.63], [0.0, 9.98, 35.63], [3.87, 4.51, 35.63], [0.0, 4.51, 35.63], [5.8, 0.4, 35.63], [1.93, 8.63, 35.63], [1.93, 5.38, 35.62], [5.8, 3.65, 35.63], [1.93, 0.9, 35.63], [5.8, 8.13, 35.63], [3.51, 3.14, 34.09], [4.22, 5.88, 34.09], [7.37, 5.88, 34.09], [0.36, 3.14, 34.09], [1.93, 7.24, 33.75], [5.8, 1.78, 33.75], [1.93, 1.78, 33.75], [5.8, 7.24, 33.75], [0.36, 0.42, 33.41], [7.37, 8.6, 33.41], [4.22, 8.6, 33.41], [3.51, 0.42, 33.41], [7.67, 4.6, 31.94], [3.87, 4.55, 31.95], [0.02, 9.94, 31.88], [3.85, 9.94, 31.88], [1.93, 5.88, 31.85], [5.79, 3.18, 31.89], [5.8, 10.84, 31.87], [1.94, 9.15, 31.93], [5.8, 6.4, 31.85], [1.96, 2.61, 31.87], [7.4, 8.6, 30.36], [0.36, 0.39, 30.32], [3.52, 0.38, 30.31], [4.2, 8.6, 30.35], [5.81, 1.62, 30.1], [1.94, 7.26, 29.84], [5.8, 7.36, 29.89], [1.94, 1.65, 30.07], [4.25, 5.95, 29.58], [3.56, 3.09, 29.8], [0.31, 3.09, 29.81], [7.35, 5.95, 29.59], [3.92, 9.91, 27.98], [7.68, 9.91, 27.94], [3.8, 4.38, 28.36], [0.08, 4.37, 28.36], [5.8, 0.54, 28.06], [1.93, 8.84, 28.23], [1.94, 5.23, 28.29], [5.8, 3.82, 28.11], [1.93, 1.01, 28.08], [5.8, 8.45, 28.15], [3.51, 3.17, 26.79], [0.35, 3.16, 26.79], [5.8, 2.12, 26.31], [1.94, 1.94, 26.34], [0.27, 0.73, 25.74], [3.6, 0.74, 25.74]], "relaxed_positions_A": [[1.93, 2.33, 7.28], [7.72, 1.22, 6.67], [7.73, 0.0, 8.69], [1.93, 4.1, 8.78], [1.93, 2.72, 10.72], [0.0, 1.34, 10.68], [0.0, 0.0, 12.63], [1.93, 4.1, 12.63], [1.93, 2.73, 14.56], [0.0, 1.37, 14.56], [0.0, 0.0, 16.49], [1.93, 4.1, 16.49], [1.93, 2.73, 18.42], [0.0, 1.37, 18.42], [7.72, 10.92, 20.37], [1.93, 4.09, 20.36], [1.93, 2.64, 22.25], [0.01, 1.28, 22.38], [0.1, 10.68, 24.29], [1.93, 3.96, 24.24], [1.93, 7.79, 7.28], [7.72, 6.69, 6.67], [7.73, 5.47, 8.69], [1.93, 9.56, 8.78], [1.93, 8.18, 10.72], [0.0, 6.81, 10.68], [0.0, 5.46, 12.63], [1.93, 9.56, 12.63], [1.93, 8.2, 14.56], [0.0, 6.83, 14.56], [0.0, 5.46, 16.49], [1.93, 9.56, 16.49], [1.93, 8.2, 18.42], [0.0, 6.83, 18.42], [7.71, 5.45, 20.32], [1.93, 9.57, 20.35], [1.93, 8.25, 22.33], [7.72, 6.91, 22.2], [0.06, 5.16, 23.66], [1.94, 9.24, 24.4], [5.79, 2.33, 7.28], [3.86, 1.22, 6.67], [3.86, 0.0, 8.69], [5.79, 4.1, 8.78], [5.8, 2.72, 10.72], [3.86, 1.34, 10.68], [3.86, 0.0, 12.63], [5.8, 4.1, 12.63], [5.8, 2.73, 14.56], [3.86, 1.37, 14.56], [3.86, 0.0, 16.49], [5.8, 4.1, 16.49], [5.8, 2.73, 18.42], [3.86, 1.37, 18.42], [3.88, 10.93, 20.37], [5.8, 4.06, 20.37], [5.8, 2.64, 22.29], [3.86, 1.28, 22.38], [3.77, 10.68, 24.29], [5.8, 4.16, 24.17], [5.79, 7.79, 7.28], [3.86, 6.69, 6.67], [3.86, 5.47, 8.69], [5.79, 9.56, 8.78], [5.8, 8.18, 10.72], [3.86, 6.81, 10.68], [3.86, 5.46, 12.63], [5.8, 9.56, 12.63], [5.8, 8.2, 14.56], [3.86, 6.83, 14.56], [3.86, 5.46, 16.49], [5.8, 9.56, 16.49], [5.8, 8.2, 18.42], [3.86, 6.83, 18.42], [3.88, 5.45, 20.32], [5.8, 9.54, 20.4], [5.8, 8.31, 22.47], [3.87, 6.91, 22.2], [3.81, 5.16, 23.66], [5.8, 9.47, 24.51], [0.23, 0.52, 45.18], [3.63, 0.51, 45.18], [5.81, 1.95, 44.96], [1.94, 1.63, 44.86], [3.43, 3.16, 44.64], [0.43, 3.16, 44.64], [3.89, 9.99, 43.23], [7.7, 9.98, 43.23], [3.78, 4.33, 43.04], [0.09, 4.33, 43.03], [5.8, 0.63, 43.18], [1.93, 8.79, 43.08], [1.93, 5.21, 43.04], [5.8, 3.74, 43.28], [1.94, 0.94, 43.06], [5.79, 8.48, 43.15], [3.54, 3.1, 41.54], [4.26, 5.92, 41.78], [7.33, 5.92, 41.78], [0.33, 3.1, 41.53], [1.93, 7.25, 41.45], [5.79, 1.66, 41.17], [1.93, 1.7, 41.17], [5.8, 7.34, 41.41], [0.34, 0.44, 40.91], [7.37, 8.61, 40.9], [4.22, 8.61, 40.9], [3.53, 0.45, 40.9], [0.0, 4.52, 39.39], [3.87, 4.52, 39.39], [0.0, 9.99, 39.39], [3.87, 9.98, 39.39], [1.93, 5.87, 39.39], [5.8, 3.17, 39.39], [5.8, 10.85, 39.39], [1.93, 9.12, 39.4], [5.8, 6.37, 39.39], [1.93, 2.67, 39.39], [7.37, 8.61, 37.85], [0.36, 0.43, 37.86], [3.51, 0.43, 37.86], [4.22, 8.61, 37.85], [5.8, 1.79, 37.52], [1.93, 7.25, 37.51], [5.8, 7.25, 37.51], [1.93, 1.79, 37.52], [4.22, 5.89, 37.18], [3.51, 3.15, 37.18], [0.36, 3.15, 37.18], [7.37, 5.89, 37.17], [3.87, 9.99, 35.64], [0.0, 9.98, 35.64], [3.87, 4.52, 35.64], [0.0, 4.52, 35.64], [5.8, 0.41, 35.64], [1.93, 8.64, 35.64], [1.93, 5.38, 35.64], [5.8, 3.66, 35.64], [1.93, 0.91, 35.64], [5.8, 8.14, 35.64], [3.51, 3.15, 34.1], [4.22, 5.89, 34.1], [7.37, 5.89, 34.1], [0.36, 3.15, 34.1], [1.93, 7.25, 33.76], [5.8, 1.79, 33.76], [1.93, 1.79, 33.76], [5.8, 7.25, 33.76], [0.36, 0.43, 33.42], [7.37, 8.61, 33.42], [4.22, 8.61, 33.42], [3.51, 0.43, 33.42], [7.7, 4.59, 31.94], [3.89, 4.58, 31.94], [0.02, 9.95, 31.89], [3.85, 9.95, 31.89], [1.93, 5.89, 31.86], [5.8, 3.19, 31.9], [5.8, 10.85, 31.88], [1.93, 9.16, 31.94], [5.8, 6.4, 31.86], [1.94, 2.62, 31.89], [7.4, 8.6, 30.37], [0.36, 0.39, 30.32], [3.51, 0.39, 30.32], [4.19, 8.6, 30.37], [5.8, 1.66, 30.08], [1.94, 7.25, 29.84], [5.8, 7.36, 29.89], [1.93, 1.66, 30.07], [4.25, 5.95, 29.58], [3.55, 3.1, 29.81], [0.32, 3.1, 29.81], [7.34, 5.95, 29.58], [3.91, 9.94, 27.99], [7.68, 9.93, 27.98], [3.8, 4.37, 28.36], [0.07, 4.37, 28.37], [5.8, 0.55, 28.07], [1.93, 8.84, 28.24], [1.93, 5.22, 28.31], [5.8, 3.78, 28.15], [1.94, 1.02, 28.09], [5.8, 8.46, 28.16], [3.51, 3.17, 26.8], [0.36, 3.17, 26.8], [5.8, 2.11, 26.31], [1.93, 1.93, 26.34], [0.27, 0.72, 25.77], [3.6, 0.72, 25.77]], "largest_force_eV_per_A": 0.067}, "notes_on_the_results": {"warnings": ["La₂Hf₂O₇'s bare levels, and so the dipole, are those of its partly filled plane, and may be far from a real surface's. So may the line-up, where the crystals hardly bond."]}, "run_times": ["structure search with the learned potential PET-MAD and D3 (190 atoms): 474 s on 16 vCPUs (Intel Xeon).", "r²SCAN+rVV10 potentials and edges of a bulk crystal in our DFT code, 2 runs (2 to 22 atoms): 9 to 12 s each on 16 vCPUs (AMD EPYC).", "HSE06 band edges of a bulk crystal in our DFT code (2 atoms): 4 s on 16 vCPUs (AMD EPYC).", "HSE06 band edges of a bulk crystal in our DFT code (22 atoms): 20 s on 60 vCPUs (AMD EPYC).", "r²SCAN+rVV10 relaxation of a slab in our DFT code, 3 runs (80 to 190 atoms): 18 to 293 s each on 16 vCPUs (AMD EPYC, Intel Xeon).", "r²SCAN+rVV10 single point of a slab in our DFT code, 3 runs (80 to 190 atoms): 24 to 216 s each on 16 vCPUs (AMD EPYC, Intel Xeon)."]}